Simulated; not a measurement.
{"material": "Pm-3m YZn(100) on I4/mmm Sr₄As₂O(001)", "family": "metals on semiconductors and insulators", "design": {"substrate": "Sr4As2O", "film": "YZn", "fit": 1}, "method": "One abrupt interface between two stoichiometric slabs in vacuum, at 0 K, with the film strained to the substrate. Each crystal was relaxed beforehand in r²SCAN+rVV10 in VASP. The learned potential PET-MAD ranked its faces and endings, and with D3 chose the arrangement, and but for a ferromagnet set the film's thinning and inner displacements and each slab's far face, which DFT holds as they are. r²SCAN+rVV10 in our DFT code (PAW, 480 eV, dipole correction) relaxed up to 6 Å on each side of the interface, and the same atoms of each slab alone, for up to three pairs of endings. The values are those of the pair with the highest work of separation less what its two cuts cost in the potential. Band edges are those of the unstrained bulk crystals in HSE06, plus any spin–orbit shift from r²SCAN in VASP, lined up by the atoms' potentials in each slab's middle, and followed to the interface along any field there.", "check_against_measurements": {"summary": "The barriers were compared with published measurements on 249 pairs, whatever face was measured and with a pair's two barriers related by its measured gap, and were 0.45 eV off for electrons and 0.53 for holes (root mean square), with the largest misses on wide gaps. Their differences between two substrates under one metal beat predicting none, though for electrons only narrowly without the gaps of over 5 eV, but those between two metals on one substrate didn't: they were 0.44 eV off against 0.38, though 70% of those measured at 0.2 eV or more had the right sign. The works were compared with those of 62 pairs, mostly from liquid drops on ceramics or glass and then raised by 28% (the median by which the solid metals' calculated surface energies exceed their liquids' measured surface tensions), and were 0.76 J/m² too high on average, most of all on nitrides, SiC and diamond, and their differences were worse than predicting none (1.04 against 0.54 J/m²). The dipole is unchecked. Where two metals' barriers were calculated to differ by 0.65 eV or more, the measured difference was typically a third of that, so a ranking of metals is the calculation's, and may not hold in real contacts. The 25 electron barriers that were calculated at 0.6 eV or less, with 1.5 eV or more for holes, were 0.5 eV too low on average. About a fifth of the library was added after this comparison: most of its magnets, ordered alloys and semimetals, every crystal of over 24 atoms, and those with Pr, Nd or a noble gas. Eleven electron barriers with those metals, seven of them Cr's, were then 0.77 eV off, or 0.43 without Cr on BN, which was 2.2 eV too low. Three more were stopped unfinished.", "properties": {"electron barrier": {"bar": "missed, with an error in a change of substrate of 0.63 eV, against a bar of 0.40 and 1.31 for predicting no change", "least_change_taken_as_resolved": "0.65 eV"}, "hole barrier": {"bar": "missed, with an error in a change of substrate of 0.80 eV, against a bar of 0.40 and 1.71 for predicting no change", "least_change_taken_as_resolved": "0.8 eV"}}, "failed": {"a barrier's change between two metals on one substrate": "an error of 0.44 eV, against a bar of 0.40 and 0.38 for predicting no change", "work of separation": "an error in a change of 1.04 J/m², against a bar of 0.45 and 0.54 for predicting no change"}}, "known_limit": "Against measurements of liquid metals on crystals with a gap, this method's works of separation did worse than predicting no change. They are those of ideal, clean faces, and can be many times the measured ones, above all on diamond, SiC and nitrides. Where a line on other endings gives only their values, their warnings weren't printed. Such an ending may have a field, charge in its bands, next to no gap or rearranged atoms, as about half of those in a test of junctions did. Our DFT code often warns that a k-mesh, which is shifted off Γ, lacks the crystal's symmetry. For 107 bulk crystals with that warning, the HSE06 gaps were within 0.1 eV of VASP's. Its effect on the slabs is untested.", "warnings": ["Nothing tests whether the two crystals would react, or whether this interface could be grown. Other faces, endings or oxygen contents can give very different values."], "caution": "Some of these results are doubtful; see the notes after them.", "substrate": {"formula": "Sr4As2O", "space_group": "I4/mmm", "lattice_lengths_A": [4.839, 4.839, 16.302], "face": "(001)", "cells_in_the_ending": 1, "outer_planes_before_relaxing": "Sr, As at 0.6 Å, Sr₂O at 2.8 Å", "hse06_gap_eV": 1.75, "spin_orbit_coupling_included": true, "bare_ionisation_energy_eV": 3.72, "bare_electron_affinity_eV": 1.97}, "film": {"formula": "YZn", "space_group": "Pm-3m", "lattice_lengths_A": [3.553, 3.553, 3.553], "face": "(100)", "cells_in_the_ending": 1, "outer_planes_before_relaxing": "Zn, Y at 1.8 Å", "bare_work_function_eV": 4.22}, "fit": "2 cells of YZn(100) on 1 of Sr₄As₂O(001), with [01-1] along [010], in 23.4 Å² and 37 atoms; the film is strained by −3.7% and −3.7% in the plane and +3.9% along its normal", "values": {"electron_barrier_eV": 1.03, "hole_barrier_eV": 0.72, "work_of_separation_J_per_m2": 1.17, "shortest_distance_across_A": 2.43, "interface_dipole_eV": 1.22}, "standard_errors": {}, "definitions": {"electron_barrier_eV": "The substrate's conduction edge less the Fermi level.", "hole_barrier_eV": "The Fermi level less the substrate's valence edge.", "work_of_separation_J_per_m2": "The energy to part the interface into two relaxed slabs, with the film still strained.", "shortest_distance_across_A": "The shortest distance between an atom of the substrate and one of the film.", "interface_dipole_eV": "How far joining raises the film's levels against the substrate's, from where a common vacuum level puts them."}, "search": ["the learned potential PET-MAD, with D3's dispersion, relaxed 32 placings of 2 pairs of endings, and has a work of separation of 1.17 J/m² for this one", "Sr₄As₂O ends, before relaxing and in one cell of its face, in Sr, As at 0.6 Å, Sr₂O at 2.8 Å", "YZn ends, before relaxing and in one cell of its face, in Zn, Y at 1.8 Å"], "other_endings": ["in the same DFT with YZn ending in Y, Zn at 1.8 Å, which ranks 0.22 J/m² behind: electron barrier 0.06 eV, hole barrier 1.69 eV, dipole +1.27 eV and work of separation 0.95 J/m²"], "bonding": "shortest distance across 2.43 Å (Zn–As, the film's atom first); contacts within 1.17 times their covalent radii and 0.7 Å of both atoms' shortest: Zn–As 4.3 per nm² at 2.43 Å, Zn–Sr 8.5 per nm² at 3.45–3.49 Å", "structure": {"cell_A": [[4.839, 0.0, 0.0], [0.0, 4.839, 0.0], [0.0, 0.0, 50.4]], "symbols": "Sr As Sr Sr O As Sr Sr As Sr Sr O As Sr Sr As Sr Sr O As Sr Y Zn Y Zn Y Zn Y Zn Y Zn Y Zn Y Zn Y Zn", "substrate_atoms": 21, "positions_from_the_learned_potential_A": [[0.0, 0.01, 6.53], [2.42, 2.41, 7.07], [2.42, 4.84, 9.26], [4.84, 2.42, 9.27], [4.84, 4.84, 9.14], [2.42, 2.42, 11.52], [4.84, 4.84, 12.13], [2.42, 2.42, 14.63], [0.0, 0.0, 15.24], [0.0, 2.42, 17.46], [2.42, 0.0, 17.46], [2.42, 2.42, 17.46], [0.0, 0.0, 19.67], [2.42, 2.42, 20.28], [0.0, 0.0, 22.79], [2.42, 2.42, 23.4], [2.42, 0.0, 25.58], [4.84, 2.42, 25.57], [0.0, 4.84, 25.41], [2.42, 2.43, 27.72], [4.83, 4.8, 28.73], [4.77, 4.77, 43.87], [4.77, 2.35, 42.14], [4.77, 4.77, 40.24], [4.77, 2.36, 38.42], [4.77, 4.78, 36.58], [4.78, 2.36, 34.72], [4.77, 4.78, 32.85], [4.81, 2.37, 31.14], [2.35, 2.35, 43.87], [2.36, 4.77, 42.14], [2.36, 2.35, 40.24], [2.36, 4.78, 38.42], [2.36, 2.36, 36.58], [2.35, 4.77, 34.71], [2.37, 2.35, 32.98], [2.4, 2.4, 30.13]], "relaxed_positions_A": [[0.0, 0.01, 6.53], [2.42, 2.41, 7.07], [2.42, 4.84, 9.26], [4.84, 2.42, 9.27], [4.84, 4.84, 9.14], [2.42, 2.42, 11.52], [4.84, 4.84, 12.13], [2.42, 2.42, 14.63], [0.0, 0.0, 15.24], [0.0, 2.42, 17.46], [2.42, 0.0, 17.46], [2.42, 2.42, 17.46], [0.0, 0.0, 19.67], [2.42, 2.42, 20.28], [0.0, 0.0, 22.79], [2.42, 2.42, 23.4], [2.42, -0.0, 25.58], [4.84, 2.42, 25.57], [-0.0, 4.84, 25.46], [2.42, 2.42, 27.72], [4.83, 4.82, 28.65], [4.79, 4.77, 43.9], [4.79, 2.36, 42.17], [4.79, 4.78, 40.27], [4.79, 2.36, 38.46], [4.79, 4.78, 36.61], [4.79, 2.36, 34.73], [4.79, 4.78, 32.83], [4.8, 2.37, 31.14], [2.37, 2.35, 43.9], [2.37, 4.78, 42.17], [2.37, 2.36, 40.27], [2.37, 4.78, 38.46], [2.37, 2.36, 36.61], [2.37, 4.78, 34.72], [2.37, 2.36, 33.0], [2.39, 2.41, 30.15]], "largest_force_eV_per_A": 0.054}, "notes_on_the_results": {"warnings": ["The interface has rearranged, moving an atom of Zn in YZn by 2.5 Å. The work includes that, and another search could end elsewhere."]}, "run_times": ["structure search with the learned potential PET-MAD and D3 (37 atoms): 96 s on 16 vCPUs (AMD EPYC).", "r²SCAN+rVV10 potentials and edges of a bulk crystal in our DFT code (7 atoms): 9 s on 16 vCPUs (Intel Xeon).", "HSE06 band edges of a bulk crystal in our DFT code (7 atoms): 8 s on 16 vCPUs (AMD EPYC).", "r²SCAN+rVV10 relaxation of a slab in our DFT code (37 atoms): 477 s on 16 vCPUs (Intel Xeon).", "r²SCAN+rVV10 single point of a slab in our DFT code (37 atoms): 344 s on 16 vCPUs (AMD EPYC).", "r²SCAN+rVV10 relaxation of a slab in our DFT code, 4 runs (16 to 37 atoms): 20 to 76 s each on 16 vCPUs (AMD EPYC, Intel Xeon).", "r²SCAN+rVV10 single point of a slab in our DFT code, 4 runs (16 to 37 atoms): 14 to 68 s each on 16 vCPUs (AMD EPYC, Intel Xeon)."]}